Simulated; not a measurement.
{"material": "amorphous Si₁₇Se₈₃", "family": "chalcogenide glasses", "design": {"Ge": 0, "As": 0, "Sb": 0, "Si": 17, "Ga": 0, "chalcogens": {"Se": 100}}, "nominal_atomic_percent": {"Si": 17, "Se": 83.0}, "method": "One small cell of this glass, which a learned potential quenched from the melt. r²SCAN-D3 in the DFT code relaxed the atoms without spin, in a cell whose volume the potential had set, and HSE06 was run on the result. A gap lies between a cell's highest filled and lowest empty levels at Γ. The gap without tail states leaves about four orbitals per hundred atoms out of each band. The formation energy is from the elements' crystals, with no correction. The quench is many orders of magnitude faster than any real melt's, and the glass has no hydrogen or pores, so a deposited film may be denser or lighter. This composition may crystallise or unmix when it is really melted. In tests r²SCAN-D3 lowered the potential's resting cells by 20 to 75 meV/atom, so the potential's structures are approximate.", "check_against_measurements": "None of these values has been checked against measurements.", "atoms_in_the_cell": {"Se": 67, "Si": 14}, "shows_crystalline_order": false, "formation_energy_ev_per_atom": -0.162, "r2scan_gap_ev": 1.031, "r2scan_gap_without_tail_states_ev": 1.894, "hse06_gap_ev": 1.419, "hse06_gap_without_tail_states_ev": 2.537, "relaxation": {"converged": true, "steps": 33, "energy_change_ev": -3.843, "largest_force_left_ev_per_angstrom": 0.072}, "structure_from_the_learned_potential": {"cubic_cell_side_angstrom": 13.798, "positions_angstrom": {"Se": [[10.3, 5.07, 0.849], [3.867, 9.692, 9.498], [8.275, 6.464, 8.159], [8.383, 13.74, 7.02], [1.079, 6.908, 1.044], [2.242, 13.287, 4.525], [9.538, 10.265, 9.91], [1.721, 1.102, 10.589], [7.693, 10.323, 8.437], [1.004, 4.955, 2.378], [2.843, 2.935, 5.528], [3.598, 2.065, 1.922], [4.989, 12.953, 7.862], [1.481, 10.22, 2.574], [12.319, 0.31, 3.529], [11.448, 8.656, 4.603], [8.403, 6.777, 3.822], [11.411, 6.361, 2.473], [13.603, 11.268, 5.91], [6.315, 7.304, 4.843], [6.471, 9.227, 12.093], [0.836, 10.184, 7.734], [7.182, 3.032, 8.799], [6.883, 0.301, 0.801], [5.819, 4.697, 0.384], [11.377, 10.533, 6.073], [2.211, 4.051, 12.94], [13.647, 1.151, 6.762], [9.757, 9.501, 1.49], [0.919, 6.011, 4.488], [2.873, 9.183, 13.037], [0.829, 12.412, 13.312], [0.442, 7.86, 7.128], [7.059, 3.654, 2.14], [10.938, 1.891, 12.92], [13.211, 11.023, 12.022], [1.876, 1.725, 12.926], [13.282, 4.619, 5.747], [11.912, 12.74, 11.019], [13.612, 4.378, 10.078], [11.16, 11.714, 9.027], [11.587, 0.825, 5.678], [7.751, 13.592, 10.475], [13.011, 8.049, 10.464], [6.046, 9.172, 1.742], [6.522, 6.806, 9.704], [13.021, 6.026, 11.658], [8.702, 2.887, 12.293], [8.12, 10.43, 4.743], [6.081, 3.511, 12.271], [2.999, 6.368, 10.127], [9.477, 4.878, 11.298], [13.797, 2.109, 3.088], [10.693, 3.671, 7.918], [5.77, 0.891, 4.435], [7.772, 12.582, 2.397], [12.273, 7.43, 8.327], [4.046, 12.223, 1.292], [12.708, 7.8, 1.097], [4.456, 10.575, 4.924], [7.583, 11.178, 12.852], [12.042, 3.587, 0.208], [4.791, 5.422, 8.9], [3.102, 2.712, 9.539], [4.375, 12.448, 11.62], [1.598, 12.612, 8.976], [10.79, 1.719, 9.274]], "Si": [[8.588, 1.223, 8.901], [3.172, 11.577, 3.293], [2.028, 4.374, 10.679], [3.714, 11.96, 9.491], [4.425, 10.176, 11.654], [2.275, 10.957, 0.567], [8.912, 4.485, 9.103], [5.83, 1.72, 2.305], [3.564, 1.315, 4.078], [6.186, 9.43, 3.99], [9.37, 8.864, 3.663], [7.147, 12.548, 8.542], [0.591, 2.671, 5.242], [7.758, 10.601, 1.237]]}}, "structure_relaxed_by_dft": {"cubic_cell_side_angstrom": 13.798, "positions_angstrom": {"Se": [[10.351, 4.866, 1.275], [4.149, 9.839, 9.268], [7.736, 6.72, 7.926], [8.886, 0.066, 6.985], [0.338, 6.506, 0.934], [2.162, 13.064, 4.418], [9.823, 10.012, 10.13], [2.524, 1.011, 10.72], [8.195, 10.446, 8.472], [2.212, 5.56, 2.325], [3.036, 2.632, 5.561], [3.729, 1.736, 1.875], [5.555, 13.079, 7.898], [1.313, 10.144, 2.128], [12.563, 1.084, 3.061], [10.626, 8.176, 5.514], [7.882, 6.218, 4.031], [11.434, 5.47, 3.156], [12.946, 11.054, 5.067], [5.622, 6.623, 4.709], [6.687, 9.03, 11.966], [0.591, 10.775, 6.925], [7.197, 3.072, 8.532], [7.446, 0.089, 1.281], [5.687, 4.605, 0.638], [10.871, 10.516, 5.934], [1.966, 3.944, 12.857], [13.296, 1.889, 6.376], [9.517, 8.99, 1.98], [1.959, 6.582, 4.329], [2.949, 9.243, 12.764], [1.296, 12.769, 13.236], [0.749, 8.467, 7.214], [7.053, 3.422, 2.114], [11.019, 1.215, 13.545], [12.922, 11.778, 13.22], [0.134, 2.483, 13.086], [0.467, 5.26, 5.709], [11.861, 12.756, 11.398], [0.088, 4.249, 9.536], [11.801, 11.16, 9.635], [11.452, 1.954, 4.885], [8.336, 13.79, 10.459], [13.184, 7.83, 10.582], [5.801, 8.652, 1.677], [6.037, 6.505, 9.552], [12.631, 5.596, 10.996], [8.315, 3.44, 12.146], [7.394, 9.802, 4.937], [6.011, 3.418, 12.427], [2.948, 6.416, 10.404], [8.904, 5.429, 11.044], [0.364, 2.841, 2.79], [10.611, 4.274, 7.808], [5.783, 0.687, 4.541], [7.526, 12.025, 2.827], [12.554, 7.954, 8.326], [4.236, 11.939, 1.386], [12.787, 7.404, 2.502], [3.887, 9.96, 4.834], [7.669, 10.835, 13.147], [11.61, 3.342, 13.246], [4.001, 6.141, 8.321], [3.445, 2.841, 9.455], [4.939, 12.355, 11.62], [2.152, 13.118, 9.157], [10.825, 2.448, 9.303]], "Si": [[8.822, 1.482, 8.785], [2.992, 11.305, 3.177], [2.094, 4.288, 10.573], [4.211, 12.108, 9.465], [4.676, 10.092, 11.486], [2.441, 11.003, 0.328], [8.626, 4.822, 8.831], [5.945, 1.426, 2.384], [3.587, 1.022, 4.033], [5.61, 8.77, 3.92], [8.873, 8.308, 4.057], [7.723, 12.673, 8.562], [0.884, 3.127, 5.026], [7.56, 10.124, 1.513]]}}, "run_times": ["a learned potential's quench at 0.5 K/ps in LAMMPS, 4 melts to a run, 4 runs (400 atoms): 3,689 to 3,974 s each on 4 vCPUs (Intel Xeon).", "a learned potential's quench of 6 small cells in LAMMPS (81 atoms): 253 s on 4 vCPUs (AMD EPYC).", "r²SCAN-D3 relaxation, 6 runs (78 to 82 atoms): 225 to 596 s each on 16 vCPUs (AMD EPYC, Intel Xeon).", "r²SCAN-D3 single point, 6 runs (78 to 82 atoms): 9 to 38 s each on 16 vCPUs (AMD EPYC, Intel Xeon).", "HSE06 single point, 6 runs (78 to 82 atoms): 23 to 60 s each on 16 vCPUs (AMD EPYC, Intel Xeon)."]}